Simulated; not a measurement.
{"formula": "Fr2NaInCl6", "space_group": "Fm-3m", "property": "orbital make-up of the electronic states", "method": {"name": "r²SCAN+rVV10, with Löwdin's projections of the states", "program": "our DFT code", "known_error": "In our tests on 61 crystals, our DFT code and VASP agreed within 0.05 eV on a centre and 1 point on a share nine times in ten, but another choice of orbitals often changes a share by 10 to 60% of itself, and typically moves a centre by 0.1 eV, or by 0.3 for an early metal's d and 0.7 for a metal's p."}, "notes": ["Our DFT code projects the states on free atoms' orbitals, made orthogonal by Löwdin's method, and our own script averages over energy, so counts and shares are approximate.", "A shell's centre is the mean energy of the middle 80% of its filled states, over all its element's atoms, and its marks are the means around their 10% and 90% points. Its count includes its share of the bonds, so a formally empty shell has one too.", "Energies are from the valence-band top, and states are counted down to −17 eV. A shell may have gaps between its marks, so its centre is a mean and needn't be a level. Weight in a distant band can pull a mark far out, and the centre too.", "The shares of the highest filled and the lowest empty state are means over any states that are degenerate with them. Those within 0.3 eV can differ, since a flatter band nearby can outweigh that state.", "The rest of the states lies in shells that aren't named, such as most elements' outer s, or in no orbital, as between the atoms. Most metals' empty p shells aren't projected on, so their neighbours' counts and shares take in part of that weight.", "These states are calculated without spin–orbit coupling, which would split In 5p.", "The remaining notes are on the crystal's structure and ground state.", "Nearly all the compounds of Fr from which the hull is built are copies of like elements' compounds, so a missing competing phase is likelier than usual.", "The gap of a halide in r²SCAN+rVV10 is typically 25 to 35% too narrow, by our tests."], "structure": {"cell": {"a": 10.538}, "sites": [["Fr", "8c", 0.25, 0.25, 0.25], ["Na", "4a", 0, 0, 0], ["In", "4b", 0.5, 0.5, 0.5], ["Cl", "24e", 0.2604, 0, 0]], "relaxed_in": "r²SCAN+rVV10", "starting_structure": "a guess, made by putting other elements into another crystal's structure, with its cell estimated from like compounds, by learned potentials and a fit to DFT's volumes"}, "values": {"filled_shells": {"In 5s": {"electrons_per_atom": 0.8, "centre_eV": -5.91, "lower_mark_eV": -13.8, "upper_mark_eV": -4.3}, "In 5p": {"electrons_per_atom": 1.4, "centre_eV": null, "lower_mark_eV": null, "upper_mark_eV": -2.2}, "Cl 3p": {"electrons_per_atom": 5.6, "centre_eV": -0.98, "lower_mark_eV": -2.9, "upper_mark_eV": -0.2}}, "shares_within_0.3_eV_of_the_valence_band_top_percent": {"Cl 3p": 98, "the rest": 2}, "shares_within_0.3_eV_of_the_conduction_band_bottom_percent": {"In 5s": 47, "Cl 3p": 23, "the rest": 30}, "shares_of_the_highest_filled_state_percent": {"Cl 3p": 100}, "shares_of_the_lowest_empty_state_percent": {"In 5s": 46, "Cl 3p": 20, "the rest": 34}}, "ground_state": {"method": "r²SCAN+rVV10", "program": "our DFT code", "energy_above_hull_meV_per_atom": 0, "magnetic_order": "none"}, "notes_on_the_results": {"notes": ["Part of In 5p lies far down, among the s bands, which pull its lower mark down to −13.4 eV, and can pull its centre too, which comes out at −6.94 eV, so neither is given as a value."]}, "run_times": {"this_property": ["Our DFT code, r²SCAN+rVV10 single point with density of states (10 atoms, 4×4×4 k-mesh, 9×9×9 k-mesh for the density of states): 13 s on 16 vCPUs (Intel Xeon)."]}}